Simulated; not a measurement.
{"material": "amorphous Si₅₉Y₄₁ oxide", "family": "silicate, aluminate and oxynitride glasses", "design": {"Al": 0, "Mg": 0, "Sr": 0, "La": 0, "Y": 41, "Sc": 0, "Ta": 0, "Ti": 0, "nitrogen": 0}, "nominal_atomic_percent": {"Si": 21.11, "Y": 14.67, "O": 64.22}, "method": "One small cell of this glass, which a learned potential quenched from the melt. r²SCAN in the DFT code relaxed the atoms without spin, in a cell whose volume the potential had set, and HSE06 was run on the result. A gap lies between a cell's highest filled and lowest empty levels at Γ, so tail and defect states count. The formation energy is from the elements' crystals and O₂ and N₂ molecules, with no correction. The quench is many orders of magnitude faster than any real melt's, and the glass has no hydrogen or pores, so a deposited film may be denser or lighter. This composition may crystallise or unmix when it is really melted.", "check_against_measurements": "None of these values has been checked against measurements.", "atoms_in_the_cell": {"O": 52, "Si": 17, "Y": 12}, "shows_crystalline_order": false, "formation_energy_ev_per_atom": -3.307, "r2scan_gap_ev": 4.771, "hse06_gap_ev": 5.835, "relaxation": {"converged": true, "steps": 6, "energy_change_ev": -0.088, "largest_force_left_ev_per_angstrom": 0.034}, "structure_from_the_learned_potential": {"cubic_cell_side_angstrom": 10.396, "positions_angstrom": {"O": [[8.662, 4.927, 10.328], [8.077, 9.25, 9.464], [7.958, 2.326, 0.335], [9.322, 9.474, 7.055], [3.021, 1.231, 5.34], [0.975, 4.822, 6.537], [6.838, 9.626, 7.196], [4.111, 9.042, 3.896], [0.918, 7.298, 2.707], [9.236, 7.739, 4.419], [2.276, 2.159, 8.644], [6.798, 9.006, 4.213], [8.059, 7.209, 7.803], [1.609, 9.972, 7.294], [3.275, 6.19, 6.363], [8.789, 1.091, 3.383], [1.29, 7.37, 5.395], [10.029, 2.956, 1.947], [8.314, 3.511, 8.286], [5.596, 3.692, 6.925], [3.478, 3.612, 4.714], [10.123, 1.285, 6.158], [1.467, 1.053, 0.422], [6.219, 1.616, 2.381], [5.7, 9.0, 1.686], [4.367, 8.574, 6.946], [5.291, 9.398, 9.354], [7.847, 4.805, 6.113], [7.851, 5.367, 2.419], [0.05, 3.216, 9.742], [7.481, 2.268, 5.514], [5.888, 6.506, 6.158], [1.428, 6.963, 8.051], [10.279, 0.886, 8.749], [1.286, 6.319, 0.253], [8.713, 7.36, 0.903], [1.527, 4.799, 2.566], [1.334, 2.421, 3.695], [9.752, 4.096, 4.222], [4.848, 6.49, 8.532], [9.114, 9.932, 1.208], [6.493, 6.167, 0.141], [4.708, 1.323, 0.366], [0.841, 9.526, 4.009], [5.623, 6.932, 3.289], [4.524, 0.707, 7.622], [3.572, 1.631, 2.758], [2.758, 8.413, 9.909], [0.138, 8.491, 9.744], [3.354, 6.47, 1.791], [4.737, 3.742, 1.72], [6.267, 4.22, 4.242]], "Si": [[9.19, 8.708, 0.193], [0.92, 1.894, 9.534], [4.792, 2.147, 1.778], [8.101, 8.777, 7.892], [4.599, 6.902, 6.996], [5.299, 9.701, 7.758], [1.755, 6.246, 1.808], [8.809, 3.371, 9.827], [6.693, 3.67, 5.716], [1.644, 6.261, 6.605], [0.379, 7.952, 4.1], [0.432, 3.699, 3.109], [1.436, 7.534, 9.559], [7.889, 5.957, 0.935], [2.911, 2.241, 4.093], [5.52, 8.592, 3.288], [0.139, 0.204, 7.293]], "Y": [[7.451, 6.488, 4.497], [3.233, 0.22, 9.587], [8.134, 0.131, 5.089], [3.645, 2.665, 6.943], [2.692, 9.463, 5.396], [4.755, 7.475, 0.249], [7.9, 3.028, 2.782], [6.833, 0.304, 0.65], [9.635, 3.468, 6.375], [4.416, 5.11, 3.305], [0.201, 0.712, 2.351], [6.931, 5.422, 8.181]]}}, "structure_relaxed_by_dft": {"cubic_cell_side_angstrom": 10.396, "positions_angstrom": {"O": [[8.596, 4.926, 10.256], [8.074, 9.248, 9.485], [7.965, 2.338, 0.335], [9.333, 9.465, 7.082], [2.988, 1.221, 5.341], [1.005, 4.813, 6.53], [6.839, 9.588, 7.213], [4.094, 8.982, 3.921], [0.881, 7.303, 2.712], [9.223, 7.792, 4.422], [2.267, 2.155, 8.611], [6.775, 9.071, 4.203], [8.097, 7.202, 7.837], [1.61, 9.97, 7.332], [3.285, 6.214, 6.341], [8.794, 1.077, 3.367], [1.272, 7.374, 5.405], [10.035, 2.96, 1.943], [8.327, 3.46, 8.264], [5.594, 3.674, 6.893], [3.506, 3.586, 4.723], [10.135, 1.258, 6.134], [1.452, 1.047, 0.384], [6.195, 1.615, 2.368], [5.672, 9.019, 1.693], [4.365, 8.563, 6.97], [5.286, 9.391, 9.37], [7.858, 4.8, 6.124], [7.884, 5.352, 2.389], [0.066, 3.247, 9.751], [7.503, 2.285, 5.472], [5.916, 6.521, 6.171], [1.433, 6.95, 8.057], [10.249, 0.949, 8.721], [1.268, 6.321, 0.265], [8.743, 7.345, 0.897], [1.524, 4.812, 2.579], [1.315, 2.447, 3.725], [9.724, 4.125, 4.207], [4.848, 6.456, 8.533], [9.132, 9.92, 1.223], [6.498, 6.206, 0.144], [4.68, 1.326, 0.373], [0.856, 9.533, 4.027], [5.669, 6.935, 3.262], [4.535, 0.683, 7.612], [3.545, 1.619, 2.76], [2.754, 8.399, 9.91], [0.152, 8.51, 9.746], [3.337, 6.498, 1.828], [4.723, 3.743, 1.74], [6.282, 4.237, 4.233]], "Si": [[9.196, 8.708, 0.198], [0.915, 1.917, 9.514], [4.765, 2.147, 1.784], [8.116, 8.767, 7.914], [4.616, 6.893, 6.999], [5.307, 9.674, 7.773], [1.741, 6.259, 1.82], [8.819, 3.363, 9.805], [6.707, 3.678, 5.704], [1.652, 6.261, 6.6], [0.366, 7.969, 4.112], [0.425, 3.715, 3.108], [1.43, 7.528, 9.564], [7.897, 5.958, 0.912], [2.89, 2.237, 4.094], [5.519, 8.588, 3.296], [0.141, 0.211, 7.302]], "Y": [[7.484, 6.463, 4.464], [3.208, 0.215, 9.568], [8.163, 0.127, 5.084], [3.669, 2.638, 6.92], [2.692, 9.449, 5.422], [4.749, 7.467, 0.259], [7.897, 3.026, 2.796], [6.812, 0.315, 0.671], [9.649, 3.446, 6.361], [4.408, 5.118, 3.32], [0.202, 0.729, 2.345], [6.954, 5.421, 8.208]]}}, "run_times": ["a learned potential's quench at 7 K/ps in LAMMPS, 4 melts to a run, 4 runs (397 to 402 atoms): 2,798 to 2,908 s each on 4 vCPUs (Intel Xeon).", "a learned potential's quench of 6 small cells in LAMMPS (81 atoms): 306 s on 4 vCPUs (AMD EPYC).", "r²SCAN relaxation, 6 runs (81 atoms): 14 to 54 s each on 16 vCPUs (AMD EPYC, Intel Xeon).", "r²SCAN single point, 6 runs (81 atoms): 6 to 13 s each on 16 vCPUs (AMD EPYC, Intel Xeon).", "HSE06 single point, 6 runs (81 atoms): 14 to 21 s each on 16 vCPUs (AMD EPYC, Intel Xeon)."]}